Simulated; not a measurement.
{"reaction": "HfI4 + SiH(OSiH3)3 → Hf(Si(OSiH3)3)I3 + HI", "site": "SiH(OSiH3)3 stands for a hydride. The surface is silica.", "what": "Exchange. It breaks Hf–I and H–Si, and makes Hf–Si and H–I.", "about": "In area-selective deposition, unwanted growth often starts at a few sites or flaws of the surface that should stay bare. This is one first reaction at such a site, of a precursor, a fragment of one, an inhibitor, a co-reactant or a by-product. The second reactant is a small molecule that stands for one site of a surface, and its other groups only cap the bonds that would go on into the solid. It's free in the gas, so it lacks the solid's stiffness, crowding and neighbouring sites, and a cap that bends round and binds can set a value or a trend. Each molecule is taken as a monomer, though some dimerise, as many of Al's do. The entropies and rates are those of two free molecules, so they don't give a chance of sticking to a surface. The reaction was listed by rule, so the same pair may react faster in another way, and its molecules may never have been made. A complex may be held by a cap, and needn't be the lowest. Formulas show which atoms were joined at the start, and no multiple bonds.", "method": {"program": "PySCF 2.15.1, in Gaussian basis sets with density fitting. Elements beyond Kr have scalar-relativistic core potentials, and lighter ones no relativity.", "search": "The learned potential OrbMol-v2 searched each molecule's shapes, conformers and spins. It sought the path from random guesses with the bonds half made, and by drawing the free molecules together, and followed each saddle down on both sides. Isomers of one complex are taken to interconvert freely.", "structures": "The lowest few forms of each molecule and the lowest path's saddles were relaxed in ωB97X-D3(BJ), in def2-TZVP with def2-SVP on C and H. So were that path's intermediates, and the reactants' complex and the deepest one where the potential binds them by over 34 kJ/mol, in one whole spin. That functional also gave the harmonic vibrations (by finite differences), the dipoles, the Mayer bond orders and the Hirshfeld charges, whose free atoms are spherical, spin-restricted Hartree–Fock ones.", "energies": "Single points on those structures in def2-TZVPD, with no counterpoise correction. ωB97M-V is the main method, and each molecule has the spin that is lowest in it. Open shells are unrestricted, and so is a singlet saddle, pair's complex or molecule with a partly filled d shell, where ωB97X-D3(BJ) finds that lower. Those states were tested for stability only in that functional, from which the others start. The d⁰ molecules of Cr, Ru and Os were tested too, unless a doubt says otherwise, but are taken as open shells only where all four functionals prefer that by 8 kJ/mol or more, since exact exchange favours it. Other singlet molecules are restricted and untested. r²SCAN has no exact exchange, and usually puts barriers too low. Spin–orbit coupling is left out, but for the levels of free O, OH and halogen atoms, which are from separate first-order PBE0 runs in our DFT code.", "thermal_terms": "Ideal gases at 1 bar, of rigid rotors with unscaled harmonic vibrations, each in one conformer. The entropy of modes under about 100 cm⁻¹ is damped by Grimme's formula. All the methods share these terms.", "rates": "Transition-state theory from the free reactants over each saddle, with Eckart's tunnelling. That is in series with their meeting, as hard spheres 5 Å across, and with the products' parting, by detailed balance with such a meeting (or for a single product, with its falling apart at kT/h). They're forward rates, in the limit of high pressure, with any complex in a steady state. An error of 10 kJ/mol changes one eightfold at 300 °C. The shared entropies' error can be tenfold too, and isn't in the spread."}, "known_errors": ["Against measurements on small molecules, ωB97M-V missed three of our five marks. Its reaction enthalpies are off by 7 kJ/mol on average (8%) in 27 cases with no transition metal, which passed, and by 20 (24%) in 14 with one, which missed. Its 16 rates of abstraction are off threefold on average, which passed. Its 12 other rates are off twentyfold, and their changes between like cases by 106%, which missed. The worst are its only two of transition metals: Ti(NMe2)4 with NH3 is ten million times too slow, for no known reason, and Fe(CO)4 with H2, which changes spin, 20,000 times too fast. Its 20 activation energies are off by 7 kJ/mol (42%), which missed. In that order CCSD(T), which lacks that Ti case, is off by 6%, 16%, elevenfold, eightfold and 21%. Four more cases have no calculated rate. Nearly all the rates are of silanes and germanes, and none is of Mo, W, Ru, Rh or Ir, nor of an exchange between centres, a silylation, an addition to an oxo or a transfer of O.", "In 47 random cases with a rate, most of them small, a separate search from other random starts gave one over ten times higher in 1 (2%), by 300,000 times, and over ten times lower in 2.", "DFT refines only the potential's lowest saddle for a stage, unless that fails. ", "No site's model was checked against a measurement on a surface. So a small difference between two sites may be chance."], "molecules": {"HfI4": {"spin": "singlet", "reacting_bonds": ["Hf–I 2.64 Å, order 1.26"], "charges_e": ["Hf +0.39"], "dipole_D": 0.0, "symmetry_number": 12}, "SiH(OSiH3)3": {"spin": "singlet", "reacting_bonds": ["H–Si 1.47 Å, order 0.97"], "dipole_D": 0.9, "symmetry_number": 3}, "Hf(Si(OSiH3)3)I3": {"spin": "singlet", "reacting_bonds": ["Hf–Si 2.59 Å, order 0.91"], "charges_e": ["Hf +0.37"], "dipole_D": 3.09, "symmetry_number": 1}, "HI": {"spin": "singlet", "reacting_bonds": ["H–I 1.61 Å, order 0.99"], "dipole_D": 0.51, "symmetry_number": 1}}, "paths": [{"whole_spin": "singlet", "tries": 200, "path": "The lowest found. A lower one may exist.", "stages": [{"imaginary_mode_cm-1": "448i", "parting": ["Hf–I 3.04 Å, order 0.45", "H–Si 2.31 Å, order 0.04"], "forming": ["Hf–Si 2.65 Å, order 0.80", "H–I 1.66 Å, order 0.80"], "other_bonds_between_the_two": ["Hf–O 2.24 Å, order 0.37"], "charge_on_the_first_reactants_atoms_e": 0.07, "structure_Å": "Hf 0.00 0.00 0.00; I -1.72 -1.57 1.30; I 1.73 2.31 -0.98; I 2.29 -1.05 0.90; I -0.44 -0.59 -2.60; Si -2.68 2.12 -1.30; H -3.47 3.19 -0.63; H -1.96 2.67 -2.47; H -3.55 0.99 -1.68; O -1.56 1.60 -0.18; Si -0.98 2.02 1.40; H 1.18 2.17 0.58; O -2.24 1.92 2.42; Si -3.77 1.32 2.54; H -4.64 2.42 3.04; H -3.80 0.18 3.48; H -4.24 0.90 1.20; O -0.61 3.62 1.36; Si -1.39 4.94 1.98; H -2.81 4.95 1.56; H -0.70 6.14 1.44; H -1.30 4.94 3.46"}], "lowest_complexes_found": [{"what": "the reactants' complex", "parting": ["Hf–I 2.70 Å, order 1.10", "H–Si 1.46 Å, order 0.96"], "forming": ["Hf–Si 3.37 Å, order 0.05", "H–I 3.25 Å, order 0.00"], "other_bonds_between_the_two": ["Hf–O 2.31 Å, order 0.30"], "charge_on_the_first_reactants_atoms_e": -0.02}]}], "rates": {"°C": [100, 200, 300, 400], "log10_rate_constant_cm3_per_molecule_and_s": {"ωB97M-V": [-40.7, -35.4, -31.8, -29.3], "PW6B95-D3(BJ)": [-38.6, -33.7, -30.4, -28.1], "PBE0-D3(BJ)": [-39.5, -34.4, -31.0, -28.6], "r²SCAN-D4": [-42.3, -36.6, -32.9, -30.2], "range": [3.7, 2.9, 2.5, 2.1]}, "ωB97M-V_log10_chance_per_collision": [-31.0, -25.7, -22.2, -19.7], "ωB97M-V_limited_at_300_°C_by": "a saddle", "ωB97M-V_tunnelling_factor_at_the_highest_saddle": [1.0, 1.0, 1.0, 1.0]}, "doubts": ["Some of these results are doubtful; see the notes after them."], "notes_on_the_results": {"doubts": ["In the product the new group has bent back and binds the metal again (Hf–O 2.23 Å, order 0.38; Hf–H 2.35 Å, order 0.16), which lowers its enthalpy and entropy. A surface may not allow that, unless it's by a neighbouring group of the site itself.", "The highest saddle is also held by another of the model's groups (Hf–O 2.24 Å, order 0.37). Unless that is a neighbouring group of the site itself, a surface may not offer it, so the saddle may lie too low."]}, "run_times": ["search over shapes, conformers and spins, with the learned potential OrbMol-v2, 4 runs (2 to 20 atoms): 7 to 117 s each on 4 vCPUs (AMD EPYC, Intel Xeon).", "ωB97X-D3(BJ) relaxations and vibrations, and single points in four functionals, in PySCF, 2 runs (5 to 17 atoms): 308 to 1,118 s each on 8 vCPUs (AMD EPYC).", "ωB97X-D3(BJ) relaxations and vibrations, and single points in four functionals, in PySCF (20 atoms): 6,385 s on 32 vCPUs (Intel Xeon).", "ωB97X-D3(BJ) relaxations and vibrations, and single points in four functionals, in PySCF (2 atoms): 11 s on 4 vCPUs (AMD EPYC).", "search for a reaction's path, with the learned potential OrbMol-v2, 2 runs (22 atoms): 670 to 728 s each on 16 vCPUs (AMD EPYC).", "ωB97X-D3(BJ) saddle search and vibrations, and single points in four functionals, in PySCF (22 atoms): 5,521 s on 32 vCPUs (AMD EPYC).", "ωB97X-D3(BJ) relaxation of a complex, its vibrations, and single points in four functionals, in PySCF (22 atoms): 4,935 s on 32 vCPUs (AMD EPYC)."]}